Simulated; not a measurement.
{"title": "Re dissolved in Ti₃SiC₂", "series": ["Guests in Ti₃SiC₂, between the sites", "Guests in Ti₃SiC₂, on the Si site", "Guests in Ti₃SiC₂, on the Ti site", "Re in conducting carbides, between the sites", "Re in conducting carbides, on a metal's site", "Re in conducting carbides, on a non-metal's site"], "method": "Plane-wave PAW DFT in our DFT code, in a neutral periodic cell of the ideal crystal, of fixed size, at 0 K, with no zero-point energy or spin–orbit coupling. The learned potential PET-OMat-S 1.0 proposed starting structures, and gives none of the values. r²SCAN relaxed them with quicker settings: a 2×2×2 k-mesh, a smearing of 0.2 eV, coarser grids, larger cores for a host's late metals, and plane waves that fade out around 390 eV. r²SCAN's energies are single points at those structures, on a 6×6×4 mesh (interpolated from a coarser one) with that cutoff at 450 eV and a search for lower electronic and magnetic states, and are extrapolated from a smearing of 0.1 eV to none. PBEsol, RPBE and optB86b-vdW gave single points on the coarse mesh, with spin only where r²SCAN has moments and with those structures stretched to each one's own lattice, and take r²SCAN's correction for the mesh.", "definitions": "A solution energy is that of putting one guest atom in the crystal, and is positive where that costs energy. The guest comes from hexagonal close-packed Re. A removed host atom joins its own pure element (hexagonal close-packed Ti; diamond-cubic Si; diamond), so energies for different sites aren't for one equilibrium. A relaxation volume is by how much the defect would swell the crystal at a fixed shape (which the bulk modulus also assumes), from the cell's pressure. The strain energy is roughly what that swelling would take off the solution energy, and hasn't been taken off.", "known_errors": "These solution energies haven't been checked against measurements. In tests, a final mesh 1.6 times as dense moved 9 solution energies by 0.03 eV on average (0.9% of their size, and 0.06 eV at most). Cells of twice the size moved 15 solution energies by 0.05 eV on average (1.4% of their size, and 0.19 eV at most). VASP in our DFT code's place moved 9 solution energies by 0.01 eV on average (0.3% of their size, and 0.03 eV at most).", "host": {"name": "Ti₃SiC₂", "structure": "layered MAX phase", "space_group": "P6_3/mmc (194)", "r²SCAN lattice constants, Å": [3.067, 3.067, 17.681], "r²SCAN bulk modulus, GPa": 193, "supercell": "192 sites, at least 12.27 Å from their images", "formation energy, eV per atom": {"r²SCAN": -0.97, "PBEsol": -0.93, "RPBE": -0.86, "optB86b-vdW": -0.93}, "r²SCAN mean Bader charges, e": {"Ti": 1.63, "Si": -1.05, "C": -1.92}}, "sites": {"on the Ti site": {"solution energy, eV": {"against pure Ti": {"r²SCAN": 1.66, "PBEsol": 1.46, "RPBE": 1.51, "optB86b-vdW": 1.57}}, "agreement": "r²SCAN, PBEsol, RPBE and optB86b-vdW put it from 1.46 to 1.66 eV, a spread of 12% of r²SCAN's value.", "in r²SCAN": {"guest's nearest atoms' distances, Å": {"C": [2.1, 2.1, 2.1], "Si": [2.62, 2.62, 2.62]}, "guest's Bader charge, e": 0.46, "guest's Bader volume, Å³": 15.7, "guest's moment, μB": 0.0, "relaxation volume, Å³": -3.9, "those distances in the perfect crystal, Å": {"C": [2.09, 2.09, 2.09], "Si": [2.7, 2.7, 2.7]}, "guest's distance from the site, Å": 0.01, "largest move of a host atom, Å": 0.08, "strain energy of the fixed cell, eV": 0.0, "atoms around the guest (x y z from it, Å)": "C -1.53 0.89 1.12; C 0.00 -1.77 1.12; C 1.54 0.89 1.12; Si 1.47 -0.85 -1.99; Si 0.01 1.70 -1.99; Si -1.47 -0.86 -1.99; Ti -1.53 -0.89 2.39; Ti 0.00 1.77 2.39; Ti 1.53 -0.89 2.39; Ti -1.52 2.65 -0.01; Ti -3.06 -0.01 -0.01; Ti 1.53 -2.65 -0.01; Ti 3.06 0.00 -0.01; Ti -1.53 -2.65 -0.01; Ti 1.53 2.65 -0.01", "each Wyckoff site's energy over the lowest, with the quicker settings, eV": [["2a", 0.37], ["4f", 0.0]]}}, "on the Si site": {"solution energy, eV": {"against pure Si": {"r²SCAN": 1.41, "PBEsol": 2.08, "RPBE": 1.6, "optB86b-vdW": 1.83}}, "agreement": "r²SCAN, PBEsol, RPBE and optB86b-vdW put it from 1.41 to 2.08 eV, a spread of 48% of r²SCAN's value.", "in r²SCAN": {"guest's nearest atoms' distances, Å": {"Ti": [2.75, 2.75, 2.75, 2.75, 2.75, 2.75], "Si": [2.75, 2.75, 2.76, 2.76, 2.77, 2.77]}, "guest's Bader charge, e": -1.21, "guest's Bader volume, Å³": 21.4, "guest's moment, μB": 0.0, "relaxation volume, Å³": 5.9, "those distances in the perfect crystal, Å": {"Ti": [2.7, 2.7, 2.7, 2.7, 2.7, 2.7], "Si": [3.07, 3.07, 3.07, 3.07, 3.07, 3.07]}, "guest's distance from the site, Å": 0.0, "largest move of a host atom, Å": 0.32, "strain energy of the fixed cell, eV": 0.01, "atoms around the guest (x y z from it, Å)": "Ti -1.50 0.86 2.14; Ti -1.50 0.86 -2.14; Ti 1.50 0.86 -2.14; Ti 1.50 0.86 2.14; Ti 0.00 -1.73 2.14; Ti 0.00 -1.73 -2.14; Si -2.75 -0.05 0.00; Si -1.34 2.41 0.00; Si 1.42 -2.36 0.00; Si 2.76 -0.05 0.00; Si -1.41 -2.38 0.00; Si 1.35 2.42 0.00"}}, "added, as an interstitial": {"solution energy, eV": {"r²SCAN": 1.56, "PBEsol": 1.93, "RPBE": 1.72, "optB86b-vdW": 1.93}, "agreement": "r²SCAN, PBEsol, RPBE and optB86b-vdW put it from 1.56 to 1.93 eV, a spread of 24% of r²SCAN's value.", "in r²SCAN": {"form": "The guest lies off the sites, 0.95 Å from the nearest. Empty or shared sites: Si (1.0 Å from the guest), Si (3.3 Å from the guest). An atom of Si (2.3 Å from the guest) lies off the sites, 2.31 Å from an atom of Si. An atom of Si (4.1 Å from the guest) lies off the sites, 2.4 Å from an atom of Si.", "guest's nearest atoms' distances, Å": {"Si": [2.33, 2.44, 2.47, 2.69], "Ti": [2.55, 2.56, 2.67, 2.68]}, "guest's Bader charge, e": -1.49, "guest's Bader volume, Å³": 21.8, "guest's moment, μB": 0.0, "relaxation volume, Å³": 14.4, "atoms around the guest (x y z from it, Å)": "Si 1.59 -1.70 0.00; Si -1.51 1.92 0.00; Si 1.68 1.80 0.00; Ti -1.39 -0.03 2.14; Ti -1.39 -0.03 -2.14; Ti 1.67 -0.04 2.09; Ti 1.68 -0.04 -2.09; Si -2.51 -0.99 0.00; Ti 0.13 2.58 2.04; Ti 0.13 2.58 -2.04; C 0.16 0.83 3.22; C 0.16 0.83 -3.22; Ti 0.14 -2.69 2.01; Ti 0.15 -2.69 -2.01", "strain energy of the fixed cell, eV": 0.05}}}, "run_times": ["r²SCAN relaxation of the perfect supercell, in our DFT code (192 atoms): 189 s on 16 vCPUs (AMD EPYC).", "r²SCAN single points at the full cutoff, on the fine mesh with a search for lower electronic states, and on the coarse mesh, in our DFT code (192 atoms): 899 s on 32 vCPUs (AMD EPYC).", "single points in PBEsol, RPBE, optB86b-vdW, in our DFT code (192 atoms): 313 s on 8 vCPUs (AMD EPYC).", "relaxations of a reference crystal or molecule in each functional, in our DFT code, 10 runs (2 to 12 atoms): 5 to 29 s each on 8 vCPUs (AMD EPYC).", "a search for single sites' forms with the learned potential PET-OMat-S 1.0, which only proposes structures, 2 runs (192 atoms): 114 to 149 s each on 4 vCPUs (Intel Xeon).", "r²SCAN relaxations of one site, in our DFT code, 2 runs (192 atoms): 1,011 to 1,506 s each on 8 vCPUs (AMD EPYC 9755).", "r²SCAN single points at the full cutoff, on the fine mesh with a search for lower electronic states, and on the coarse mesh, in our DFT code, 5 runs (192 to 193 atoms): 49 to 64 s each on one H100.", "single points in PBEsol, RPBE, optB86b-vdW, in our DFT code, 3 runs (192 to 193 atoms): 14 to 30 s each on one H100.", "a search for forms and paths with the learned potential PET-OMat-S 1.0, which only proposes structures (193 atoms): 2,190 s on 8 vCPUs (Intel Xeon).", "a stretch of the search for the lowest path, which is many r²SCAN relaxations and elastic bands, in our DFT code (193 atoms): 675 s on one H100."]}